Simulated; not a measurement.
{"material": "amorphous Si₄₉Y₄₂Ti₉ oxynitride with 14% N", "family": "silicate, aluminate and oxynitride glasses", "design": {"Al": 0, "Mg": 0, "Sr": 0, "La": 0, "Y": 42, "Sc": 0, "Ta": 0, "Ti": 9, "nitrogen": 14}, "nominal_atomic_percent": {"Si": 18.33, "Y": 15.71, "Ti": 3.37, "O": 53.83, "N": 8.76}, "method": "One small cell of this glass, which a learned potential quenched from the melt. r²SCAN in the DFT code relaxed the atoms without spin, in a cell whose volume the potential had set, and HSE06 was run on the result. A gap lies between a cell's highest filled and lowest empty levels at Γ, so tail and defect states count. The formation energy is from the elements' crystals and O₂ and N₂ molecules, with no correction. The quench is many orders of magnitude faster than any real melt's, and the glass has no hydrogen or pores, so a deposited film may be denser or lighter. This composition may crystallise, unmix or lose nitrogen when it is really melted.", "check_against_measurements": "None of these values has been checked against measurements.", "atoms_in_the_cell": {"N": 7, "O": 45, "Si": 15, "Ti": 3, "Y": 13}, "shows_crystalline_order": false, "formation_energy_ev_per_atom": -3.067, "r2scan_gap_ev": 2.589, "hse06_gap_ev": 3.661, "relaxation": {"converged": true, "steps": 7, "energy_change_ev": -0.143, "largest_force_left_ev_per_angstrom": 0.021}, "structure_from_the_learned_potential": {"cubic_cell_side_angstrom": 10.325, "positions_angstrom": {"N": [[4.088, 5.163, 5.32], [8.511, 7.304, 1.329], [0.3, 2.662, 2.448], [7.747, 2.313, 3.292], [7.183, 1.627, 0.749], [5.421, 0.903, 2.812], [7.82, 9.753, 2.533]], "O": [[7.836, 0.432, 8.727], [3.461, 10.028, 4.576], [8.513, 6.676, 4.024], [2.068, 8.003, 5.977], [8.149, 0.165, 5.801], [6.9, 5.74, 9.814], [5.619, 5.158, 7.505], [4.648, 4.472, 9.695], [2.333, 0.396, 2.25], [5.271, 8.438, 3.229], [2.338, 8.569, 8.644], [5.278, 1.118, 9.098], [0.382, 6.909, 7.77], [5.057, 3.668, 1.775], [2.794, 2.939, 3.808], [6.166, 6.847, 5.485], [3.31, 0.647, 7.212], [8.277, 8.056, 8.437], [9.5, 9.414, 0.048], [0.143, 9.108, 2.32], [2.642, 3.398, 0.776], [6.5, 4.054, 5.288], [7.225, 2.976, 7.819], [8.779, 4.643, 2.198], [9.616, 3.768, 4.554], [8.946, 4.05, 9.707], [1.38, 1.107, 10.048], [4.896, 7.189, 9.297], [5.201, 1.57, 5.736], [6.308, 9.401, 10.193], [10.018, 9.948, 7.805], [1.398, 5.364, 2.856], [1.323, 7.049, 0.745], [6.555, 5.834, 2.291], [9.688, 8.522, 5.412], [3.909, 9.141, 0.844], [3.6, 5.858, 1.435], [8.745, 5.13, 7.389], [0.535, 0.573, 5.656], [2.555, 7.705, 3.093], [9.745, 2.671, 7.409], [5.051, 9.204, 6.406], [2.863, 3.429, 7.239], [2.838, 6.101, 7.53], [1.398, 4.903, 5.578]], "Si": [[7.1, 0.991, 2.329], [2.812, 4.857, 6.428], [5.509, 5.752, 9.007], [1.882, 7.46, 7.532], [3.924, 4.343, 0.875], [9.14, 3.235, 3.043], [6.66, 0.64, 9.859], [8.132, 6.165, 2.532], [8.676, 3.67, 8.158], [8.808, 9.487, 8.869], [4.253, 0.236, 5.934], [5.698, 5.349, 5.853], [8.995, 8.912, 1.643], [9.637, 9.956, 6.186], [2.161, 6.516, 2.006]], "Ti": [[1.651, 1.945, 1.37], [1.296, 3.841, 3.844], [4.198, 9.946, 2.583]], "Y": [[1.294, 9.373, 4.142], [5.863, 7.642, 1.11], [5.014, 2.983, 3.868], [4.971, 2.737, 7.716], [1.626, 9.206, 0.498], [4.462, 9.292, 8.753], [7.109, 3.857, 0.81], [8.028, 2.407, 5.691], [1.305, 1.538, 7.764], [9.822, 6.135, 5.806], [9.178, 6.373, 9.432], [4.042, 7.575, 4.903], [7.314, 8.624, 4.571]]}}, "structure_relaxed_by_dft": {"cubic_cell_side_angstrom": 10.325, "positions_angstrom": {"N": [[4.077, 5.141, 5.33], [8.481, 7.311, 1.322], [0.307, 2.664, 2.505], [7.724, 2.351, 3.267], [7.197, 1.619, 0.727], [5.444, 0.884, 2.78], [7.867, 9.769, 2.541]], "O": [[7.853, 0.431, 8.705], [3.446, 10.06, 4.557], [8.531, 6.705, 4.028], [2.063, 8.021, 5.969], [8.149, 0.187, 5.8], [6.891, 5.708, 9.846], [5.616, 5.158, 7.513], [4.637, 4.459, 9.689], [2.316, 0.426, 2.208], [5.297, 8.454, 3.23], [2.355, 8.561, 8.645], [5.306, 1.091, 9.052], [0.386, 6.925, 7.778], [5.055, 3.664, 1.772], [2.793, 2.93, 3.798], [6.148, 6.838, 5.474], [3.284, 0.645, 7.206], [8.249, 8.05, 8.426], [9.501, 9.383, 0.029], [0.165, 9.094, 2.292], [2.637, 3.367, 0.746], [6.49, 4.042, 5.319], [7.221, 2.992, 7.844], [8.821, 4.671, 2.217], [9.587, 3.789, 4.586], [8.96, 4.05, 9.73], [1.336, 1.116, 10.038], [4.9, 7.173, 9.3], [5.177, 1.567, 5.732], [6.338, 9.394, 10.179], [10.021, 9.931, 7.796], [1.407, 5.353, 2.872], [1.293, 7.015, 0.733], [6.573, 5.83, 2.34], [9.689, 8.551, 5.395], [3.917, 9.158, 0.847], [3.575, 5.832, 1.423], [8.742, 5.126, 7.405], [0.52, 0.602, 5.656], [2.538, 7.706, 3.058], [9.724, 2.678, 7.42], [5.024, 9.205, 6.387], [2.859, 3.428, 7.272], [2.836, 6.115, 7.514], [1.377, 4.859, 5.614]], "Si": [[7.138, 0.995, 2.311], [2.802, 4.851, 6.444], [5.509, 5.736, 9.019], [1.885, 7.473, 7.522], [3.913, 4.324, 0.868], [9.142, 3.259, 3.074], [6.683, 0.626, 9.836], [8.141, 6.18, 2.549], [8.673, 3.68, 8.191], [8.807, 9.471, 8.854], [4.224, 0.232, 5.931], [5.685, 5.344, 5.861], [9.013, 8.909, 1.62], [9.636, 9.972, 6.185], [2.144, 6.501, 1.991]], "Ti": [[1.628, 1.937, 1.351], [1.313, 3.829, 3.853], [4.197, 9.963, 2.6]], "Y": [[1.285, 9.396, 4.123], [5.893, 7.637, 1.111], [5.016, 2.987, 3.863], [4.977, 2.724, 7.704], [1.657, 9.189, 0.501], [4.492, 9.268, 8.76], [7.134, 3.859, 0.867], [8.043, 2.427, 5.713], [1.296, 1.572, 7.754], [9.823, 6.119, 5.831], [9.183, 6.394, 9.469], [4.038, 7.552, 4.874], [7.319, 8.652, 4.558]]}}, "run_times": ["a learned potential's quench at 7 K/ps in LAMMPS, 4 melts to a run, 4 runs (398 to 401 atoms): 3,681 to 4,680 s each on 4 vCPUs (AMD EPYC).", "a learned potential's quench of 6 small cells in LAMMPS (83 atoms): 289 s on 4 vCPUs (AMD EPYC).", "r²SCAN relaxation, 6 runs (78 to 83 atoms): 34 to 93 s each on 16 vCPUs (AMD EPYC, Intel Xeon).", "r²SCAN single point, 6 runs (78 to 83 atoms): 7 to 11 s each on 16 vCPUs (AMD EPYC, Intel Xeon).", "HSE06 single point, 6 runs (78 to 83 atoms): 17 to 22 s each on 16 vCPUs (AMD EPYC)."]}